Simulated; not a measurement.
{"property": "segregation of a dopant, solute or vacancy to a planar fault", "host": "GaP", "host_structure": "zinc-blende", "fault": "antiphase boundary on (1 1 0)", "guest": "As on a site of Ga, neutral", "series": ["Guests on sites of Ga at the antiphase boundary on (1 1 0) in zinc-blende GaP"], "definition": "A segregation energy is that of the cell with the guest at a site, less that with it at the reference, 8.7 Å from the fault's middle. A negative one means that the fault binds the guest. The two elements change places across the boundary, so that as built like atoms bond, as many of each. As the clean fault relaxed, its two sides moved 0.4 Å sideways from the ideal structure's. The record is for this charge alone, which needn't be the stable one.", "method": "r²SCAN in VASP 6.6.1, with plane waves and PAW, in a fixed periodic cell of 216 sites, in which the faults lie 17 Å apart and the guest 10.9 Å from its images. The learned potential PET-MAD, which knows no charge, relaxed 20 starts, with the guest or its neighbours pushed off each site. r²SCAN relaxed every atom, from each ideal site, and from six pushes of the guest or a neighbour, shaken and without symmetry. It took the PAW files P, Ga and As, and our own optimiser moved the atoms. Any Bader charges are critic2's, on VASP's grid, and any moments are within the PAW spheres. The plane waves had a cutoff of 350 eV, with Gaussian smearing of 0.01 eV, and energies are taken to zero width. The k-mesh was 2×2×1, shifted off Γ. Each final structure was run with and without spin, unless it had closed shells and a gap of over 0.4 eV, and the lower state kept. HSE06 and PBEsol repeated the main sites as single points on r²SCAN's structures, at 350 and 350 eV. The structures were scaled by 1.001 for PBEsol, which brings the pure host to that functional's own volume. HSE06 began from r²SCAN's spin, at the one k-point (¼, ¼, ¼) and with a coarser grid for the orbitals, and its energies add r²SCAN's change from those to its own mesh and grid. There is no spin–orbit coupling, and no vibration or temperature. Neighbours are listed out to 2.89 Å, or to 1.22 times the nearest one's distance if that is more. The clean fault's and the perfect crystal's values are from smaller cells, with their own meshes and cutoffs.", "known_errors": "No segregation energy has been checked against a measurement. Wider or longer cells moved ten guests' energies by 0.003 eV (3%) on average, and at most by 0.019. A search with about three times the starts, and harder shakes, changed one of 32 cases drawn at random by over 0.01 eV: an interstitial H, by 0.08. None of those guests had a lone pair. Any checks and tests that are quoted were made in another program, our DFT code, on like cells. On 33 cases in semiconductors, the two programs' segregation energies differed on average by 0.005 eV (2%) in r²SCAN and 0.004 (2%) in HSE06, and at most by 0.04 of 1.5 eV.", "doubts": ["Some of these results are doubtful; see the notes after them."], "segregation_energy_on_the_site_nearest_the_fault's_middle_eV": {"r2SCAN": -0.568, "HSE06": -0.592, "PBEsol": -0.487}, "agreement": "The methods agree on the sign. They span 0.105, or 19% of their mean size.", "sites": [{"height_ang": -0.92, "segregation_energy_eV": {"r2SCAN": -0.568, "HSE06": -0.592, "PBEsol": -0.487}, "r2SCAN": {"without_the_guest": {"neighbours_ang": "1 P at 2.362, 2 P at 2.398, 1 Ga at 2.407"}, "neighbours_ang": "1 P at 2.397, 1 Ga at 2.554, 1 P at 2.574, 1 P at 2.580", "move_off_the_site_ang": 0.2, "bader_charge_e": 0.1, "gap_on_a_mesh_that_misses_the_band_edges_eV": 0.84}}, {"height_ang": -2.88, "segregation_energy_eV": {"r2SCAN": -0.285, "HSE06": -0.297, "PBEsol": -0.243}, "r2SCAN": {"without_the_guest": {"neighbours_ang": "2 P at 2.364, 1 P at 2.380, 1 P at 2.406"}, "neighbours_ang": "2 P at 2.448, 1 P at 2.455, 1 P at 2.727", "move_off_the_site_ang": 0.02, "bader_charge_e": 0.4, "gap_on_a_mesh_that_misses_the_band_edges_eV": 1.04}}, {"height_ang": -4.86, "segregation_energy_eV": {"r2SCAN": -0.014}, "r2SCAN": {"without_the_guest": {"neighbours_ang": "1 P at 2.353, 1 P at 2.359, 2 P at 2.367"}, "neighbours_ang": "1 P at 2.473, 1 P at 2.509, 2 P at 2.518", "move_off_the_site_ang": 0.02, "bader_charge_e": 0.4, "gap_on_a_mesh_that_misses_the_band_edges_eV": 0.92}}, {"height_ang": -6.76, "segregation_energy_eV": {"r2SCAN": -0.104}, "r2SCAN": {"without_the_guest": {"neighbours_ang": "2 P at 2.367, 2 P at 2.375"}, "neighbours_ang": "2 P at 2.471, 1 P at 2.526, 1 P at 2.593", "move_off_the_site_ang": 0.05, "bader_charge_e": 0.4, "gap_on_a_mesh_that_misses_the_band_edges_eV": 1.1}}, {"height_ang": 8.7, "role": "the reference", "stands_at_eV": 0.0, "r2SCAN": {"without_the_guest": {"neighbours_ang": "2 P at 2.361, 2 P at 2.368"}, "neighbours_ang": "2 P at 2.502, 2 P at 2.512", "move_off_the_site_ang": 0.0, "bader_charge_e": 0.4, "gap_on_a_mesh_that_misses_the_band_edges_eV": 0.99}}], "relaxation_volume_at_the_reference_from_the_cell's_pressure_r2SCAN_ang3": 9.0, "clean_fault_r2SCAN": {"energy_mJ_per_m2": 569, "expansion_along_the_normal_ang": 0.016, "volume_for_each_site_ang3": 20.44}, "perfect_crystal_r2SCAN": {"space_group": "F-43m (216)", "unstrained_cell_to_which_the_indices_refer": {"a_ang": 5.466, "b_ang": 5.466, "c_ang": 5.466, "alpha": 90.0, "beta": 90.0, "gamma": 90.0}, "bulk_modulus_at_fixed_shape_and_sites_GPa": 91, "unstrained_gap_on_its_own_denser_mesh_eV": 1.9}, "structures_r2SCAN": {"about": "The atoms are those nearest the guest, in Å from it, with z along the fault's normal.", "cell_ang": [[0.0, 10.933, 0.0], [-11.596, 0.0, 0.0], [0.0, 0.0, 34.819]], "at_a_height_of_-0.92_ang": ["As 0.000 0.000 0.000", "P -0.001 -1.479 -1.886", "Ga -0.002 -1.717 1.891", "P -2.196 1.339 0.105", "P 2.200 1.344 0.106", "P -1.971 2.359 2.009", "P 1.969 2.360 2.010", "Ga 0.000 -0.041 -3.777", "Ga -1.970 2.719 -1.828", "Ga 1.971 2.720 -1.828", "Ga 1.964 -2.791 -1.826", "Ga -1.965 -2.792 -1.827", "P -0.001 -0.462 3.902", "Ga 3.947 -0.189 0.137", "Ga -3.947 -0.190 0.137", "P 1.933 -3.118 1.982", "P -1.935 -3.119 1.982", "Ga -0.001 3.728 1.962"], "at_the_reference": ["As 0.000 0.000 0.000", "P -0.001 1.456 2.035", "P -0.002 1.456 -2.036", "P -2.043 -1.460 0.000", "P 2.044 -1.461 0.000", "Ga -0.002 -0.002 -3.879", "Ga 0.000 -0.002 3.879", "Ga 3.880 0.005 0.000", "Ga -3.881 0.005 0.000", "Ga 1.946 -2.761 -1.966", "Ga -1.947 -2.761 1.966", "Ga 1.947 -2.761 1.966", "Ga -1.948 -2.761 -1.966", "Ga 1.952 2.764 -1.960", "Ga 1.953 2.764 1.960", "Ga -1.953 2.764 1.960", "Ga -1.954 2.765 -1.960"]}, "notes_on_the_results": {"doubts": ["The two farthest sites differ by 0.104 eV, or 18% of the largest energy near the fault, so the reference is that uncertain."]}, "run_times": ["r²SCAN relaxation of the perfect crystal, in VASP (2 atoms): 101 s on 16 vCPUs (AMD EPYC).", "a search of a boundary's structures on the learned potential PET-MAD (36 atoms): 53 s on 16 vCPUs (AMD EPYC).", "r²SCAN relaxation of a fault, with single points of it and of the perfect crystal, in VASP (36 atoms): 2,203 s on 32 vCPUs (AMD EPYC).", "a search of a guest's sites and forms on the learned potential PET-MAD (216 atoms): 72 s on 16 vCPUs (Intel Xeon).", "r²SCAN runs of the wide cell without a guest, in VASP, 2 runs (216 atoms): 357 to 2,933 s each on 32 vCPUs (AMD EPYC).", "r²SCAN relaxation and single point of a guest at one site, in VASP, 35 runs (216 atoms): 1,822 to 5,448 s each on 32 vCPUs (AMD EPYC, Intel Xeon).", "HSE06 single points on r²SCAN's structures, in VASP, 3 runs (216 atoms): 2,115 to 2,481 s each on 32 vCPUs (AMD EPYC, Intel Xeon).", "PBEsol search for the perfect crystal's volume, in VASP (2 atoms): 11 s on 16 vCPUs (AMD EPYC).", "PBEsol single points on r²SCAN's structures, in VASP, 3 runs (216 atoms): 234 to 292 s each on 32 vCPUs (AMD EPYC, Intel Xeon)."]}